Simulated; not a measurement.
{"formula": "CmOCl", "space_group": "P4/nmm", "property": "effective masses", "method": {"name": "r²SCAN without spin–orbit coupling or phonons, as the bare bands' conductivity masses, averaged over each edge's carriers at 300 K", "program": "The DFT code and BoltzTraP2 26.3.1"}, "notes": ["A carrier's mass is the harmonic mean over directions.", "The distance to the next band is the least at one k-point, among the states within 0.1 eV of the edge.", "The moments are held in their order, which a real crystal may have lost at 300 K. Another order, even of nearly the same energy, can halve or double a heavy mass.", "Values are capped at 50 mₑ. A heavier mass is only rough, and the interpolation's noise can make it far too light.", "In reality an actinide's 5f bands are much changed by spin–orbit coupling and by correlation, which are left out, so the figures for any edge that is made of them are only a rough guide.", "The remaining notes are on the crystal's structure and ground state.", "Nearly all the compounds of Cm from which the hull is built are copies of like elements' compounds, so a missing competing phase is likelier than usual.", "The gap in r²SCAN is typically 20 to 30% too narrow, by our tests.", "With spin–orbit coupling a gap in r²SCAN is usually too narrow, so it needn't be nearer the real one than the gap without.", "r²SCAN can choose the wrong magnetic order, or give one to a crystal that really has none."], "caution": "Some of these results are doubtful; see the notes after them.", "values": {"electron_mass_mₑ": 1.7, "electron_masses_by_direction_mₑ": {"in the ab plane": 1.1, "along c": "over 50"}, "electron_density_of_states_mass_mₑ": 2.0, "effective_density_of_conduction_states_at_300_K_per_cm3": 7.2e+19, "distance_to_the_next_conduction_band_of_its_spin_eV": 0.24, "hole_mass_mₑ": 3.1, "hole_masses_by_direction_mₑ": {"in the ab plane": 2.1, "along c": "over 50"}, "hole_density_of_states_mass_mₑ": 5.4, "effective_density_of_valence_states_at_300_K_per_cm3": 3.2e+20, "distance_to_the_next_valence_band_of_its_spin_eV": 0.0}, "structure": {"origin_choice": 2, "cell": {"a": 3.99, "c": 6.816}, "sites": [["Cm", "2c", 0.25, 0.25, 0.1748], ["O", "2a", 0.75, 0.25, 0], ["Cl", "2c", 0.25, 0.25, 0.6301]], "relaxed_in": "r²SCAN", "starting_structure": "a guess, made by putting other elements into another crystal's structure, with its cell estimated from like compounds, by learned potentials and a fit to DFT's volumes"}, "ground_state": {"method": "r²SCAN", "program": "dft", "energy_above_hull_meV_per_atom": 0, "magnetic_order": "antiferromagnetic"}, "notes_on_the_results": {"notes": ["Electrons: 1.14 mₑ in the ab plane and 100 along c, with a harmonic mean of 1.70. Their density-of-states mass, with all bands and valleys, is 2.02 mₑ. At the edge's own wavevector, the next band of its spin lies 0.30 eV higher. Among the states within 0.1 eV of the edge, that vertical distance falls to about 0.24 eV.", "Holes: 2.07 mₑ in the ab plane and over 7800 along c, with a harmonic mean of 3.11. Their density-of-states mass, with all bands and valleys, is 5.44 mₑ. Two bands of one spin meet at the edge, to within 5 meV.", "The magnetic cell is twice as large as the crystal's primitive cell. That folds the bands, so the next band can be the same one, brought from another wavevector.", "The remaining notes are on the crystal's structure and ground state.", "Rough estimates put some other structures of this formula higher. They rest partly on a stored DFT result in the DFT code's r²SCAN+rVV10, shifted by a fit to the scale of the DFT code's r²SCAN, and partly on a structure that a learned potential relaxed, and DFT didn't."], "on_the_method": {"known_error": "We have no test on magnets or on bands as narrow as its holes', whose masses depend strongly on the functional, and whose real carriers often hop as small polarons."}}, "run_times": {"this_property": ["r²SCAN single point with band energies, 5 runs (12 atoms, 196 k-points, spin-polarised): from 15 s (bands at 40 k-points) to 67 s (bands at 320 k-points) on 16 vCPUs (Intel Xeon), summing to 3.1 min.", "r²SCAN single point with band energies (12 atoms, 196 k-points, bands at 1 k-point, spin-polarised): 25 s on 4 vCPUs (Intel Xeon).", "BoltzTraP2, band interpolation and Boltzmann transport (12 atoms, 18 bands, 147 irreducible k-points): 7 s on 4 vCPUs (Intel Xeon).", "Together these used 52 vCPU-minutes."]}}